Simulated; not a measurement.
{"formula": "Rb2TeSe2", "space_group": "Imm2", "property": "effective masses", "method": {"name": "r²SCAN+rVV10 without spin–orbit coupling or phonons, as the bare bands' conductivity masses, averaged over each edge's carriers at 300 K", "program": "The DFT code and BoltzTraP2 26.3.1", "known_error": "In our tests against HSE06 with spin–orbit coupling, r²SCAN's mean masses were 8% off for the electrons of 12 semiconductors and 13% off for the holes of nine, which were mostly too light."}, "notes": ["A carrier's mass is the harmonic mean over directions.", "The distance to the next band is the least at one k-point, among the states within 0.1 eV of the edge.", "Spin–orbit coupling on its heavy atoms can change the masses markedly.", "Coordinates of k are in the reciprocal axes of the conventional cell.", "The remaining notes are on the crystal's structure and ground state.", "Without spin–orbit coupling, a narrow gap in r²SCAN+rVV10 of a compound of Sb, Te, Hg or Tl can be too wide as well as too narrow."], "caution": "The crystal's structure or ground state is in some doubt; see the notes after the results.", "values": {"electron_mass_mₑ": 0.31, "electron_masses_by_direction_mₑ": {"along c": 0.14, "along a": 0.42, "along b": 3.6}, "electron_density_of_states_mass_mₑ": 0.83, "effective_density_of_conduction_states_at_300_K_per_cm3": 1.9e+19, "conduction_bottom_at": "near k = (0.5, 0, 0)", "distance_to_the_next_conduction_band_eV": 1.1, "hole_mass_mₑ": 1.4, "hole_masses_by_direction_mₑ": {"along c": 0.83, "along a": 1.6, "along b": 2.6}, "hole_density_of_states_mass_mₑ": 2.5, "effective_density_of_valence_states_at_300_K_per_cm3": 1e+20, "valence_top_at": "near k = (0.67, 0, 0)", "distance_to_the_next_valence_band_eV": 0.8}, "structure": {"cell": {"a": 7.982, "b": 10.022, "c": 4.144}, "sites": [["Rb", "4d", 0, 0.3003, 0], ["Te", "2a", 0, 0, 0.4885], ["Se", "4c", 0.2472, 0, 0.0058]], "relaxed_in": "r²SCAN+rVV10", "starting_structure": "a guess, made by putting other elements into another crystal's structure, and relaxing or resizing it with learned potentials"}, "ground_state": {"method": "r²SCAN+rVV10", "program": "dft", "energy_above_hull_meV_per_atom": 20, "magnetic_order": "none"}, "notes_on_the_results": {"notes": ["The remaining notes are on the crystal's structure and ground state.", "The crystal lies 20 meV per atom above another structure of this formula, one from our own calculations in space group Cmc2_1."]}, "run_times": {"this_property": ["r²SCAN+rVV10 single point with band energies, 3 runs (5 atoms, 135 k-points): from 17 s (bands at 2 k-points) to 45 s (bands at 159 k-points) on 4 vCPUs (Intel Xeon), summing to 93 s.", "r²SCAN+rVV10 single point with band energies, 4 runs (5 atoms, 135 k-points): from 5 s (bands at 253 k-points) to 19 s (bands at 320 k-points) on 16 vCPUs, summing to 60 s.", "BoltzTraP2, band interpolation and Boltzmann transport (5 atoms, 2 bands, 703 irreducible k-points): 30 s on 4 vCPUs (AMD EPYC).", "Together these used 24 vCPU-minutes."]}}